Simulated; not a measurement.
{"film": "amorphous In–Zn oxide (In:Zn = 1:3)", "defect": "a doubly ionised oxygen vacancy", "series": "Oxygen vacancies in whole cells of amorphous In–Ga–Zn oxides, from film to film", "method": "Plane-wave PAW DFT in our DFT code, at the one k-point (¼, ¼, ¼) and at the film's own fixed lattice. r²SCAN found the structures, with the middle of a smooth cutoff at 330 eV in the searches and then at 540 eV. HSE06, DD-PBE0 and HISS are single points at those structures, at 510 eV. DD-PBE0 has 1/ε∞ = 0.252 of exact exchange, by the film's calculated ε∞, and HISS is a double range-separated hybrid. An even number of electrons was relaxed without spin, and then tested for a lower magnetic state in r²SCAN, but not in the hybrids. \"HSE06, relaxed\" has each structure converged again in HSE06. The search alone was at the k-point (½, ½, ½). A site is named by the metals about its O in the perfect film. A vacancy's site is the O's place that is left over when all O are matched to those by the least movement. The vacancy was relaxed at every O, and again with each near O halfway into it. Further starts came from a learned potential, which relaxed nine hard shakes at every O, and annealed the 16 lowest sites for 16 ps at up to 900 K. The neutral vacancy was relaxed at every O and about the lowest ionised forms, with metals drawn together, but had no anneal of its own, which may raise the level. A neutral form counts only if it keeps its electrons, though one that gives them to the conduction band may lie lower. A minimum or a hop wasn't kept if its atoms that move over 0.5 Å (16 or more, for a neutral form) form a chain across the cell, and so join their own images. A glass can relax for good when it's disturbed. So at low or limiting minima the defect was undone and the film relaxed, and any gain of over 0.05 eV was added back there, and at each minimum that is nearer to that film than to the first. That test can miss a gain, so a low site may still owe some of its depth to one. It can also find a gain that a form hadn't taken, which puts that form too high. A vacancy's O was put back in its own place and in other holes, 24 of them for the lowest sites. Hops between those minima were then tried in rounds, the likeliest to carry the flow first, by nudged elastic bands, and each saddle was converged and relaxed down both sides. It gets the lesser of their gains, and lies no lower than either. A converged elastic band also joins its own ends, at its top, and a low one that failed to was run longer, with twice the images. A band can step over a narrow saddle or a gain, or pass through a minimum or a hop that spans the cell, and so may join its ends too low. A minimum's chain across the cell was counted from the first film. But once the search had ended, up to two refused minima of charge +2 were tested further, if they lay over 0.05 eV under the lowest and had no chain as counted from a film that had relaxed for good. Each was kept if it stayed that low after more tests for a gain, and also after allowing for its change against plain vacancies in a cell four times as large. A gain that those tests found was also added back at any kept minimum that is nearer to its film than to every earlier one. The long-range barrier is the top of the lowest way that was found from a site to its own periodic image, over the cell's lowest site, without the zero-point energy. The diffusivity D is that of one defect in equilibrium on the whole periodic network, as the mean of three axes. The search aims at the lowest way in any direction, so D is often that of one channel, which repeats from cell to cell. Rates are from harmonic transition-state theory with quantum modes and no thermal expansion, times Skodje and Truhlar's tunnelling factor for a parabolic barrier. A prefactor is one saddle's rate divided by exp(−barrier/kT), so it includes the zero-point energy, which the barrier leaves out. Every method's rate has r²SCAN's prefactor, in which any other mode within 15 cm⁻¹ of zero counts as 15. The modes are the whole cell's, at the search's settings. A site's share of the time includes its vibrations' free energy, and a rate from the lowest site counts only for that site's share. Only the sites and saddles that matter most were converged at 540 eV, and have their own hybrids and modes. The rest keep the search's energies, moved as those moved on average, though a hybrid can reorder them by a few tenths of an eV. A linear fit of ours, of the hybrids' energies to interatomic distances, then picked any further minima of charge +2 that a hybrid might put under the lowest, and up to three of those were converged too. One was passed over if it lay in another relaxed film, or if its own or a neighbour's undoing showed a gain in r²SCAN, or by that fit one of over half its depth in a hybrid. No value is the fit's. It also picked saddles to converge, where their assumed heights made a hybrid's way across seem too low or too high. A step's free energy is never taken as lower than that of either end. Where unconverged minima more than halved D in that way, the weightiest were converged too. A missed hop would make D too low, and a missed deeper site too high. A real film also has rarer and deeper sites than one cell, and other defects that trap, so fewer defects should move more slowly there. A formation energy has the Fermi level at the same method's conduction edge, with the atoms at rest, counts O from ½O₂ and H from ½H₂, and has Kumagai and Oba's correction for a charge's images, as the mean over the cell's converged structures at that charge. The level is the Fermi level at which the lowest forms that were found at the two charges tie, wherever they lie in the cell. It's counted from that edge, so one in the gap is negative. D is the vacancy's, as the net flow of O that it carries, and not a tracer's. D at the edge is for the Fermi level at the conduction edge, if the ionised vacancy freely becomes the cell's lowest neutral one, which is assumed not to move. That one's hops would raise it, and a lower neutral form would lower it. It leaves out the charge +1, and the change in vibrations between those two. In, Ga and Zn count as bonded to O within 2.65, 2.35 and 2.5 Å, and to H within 2.45, 2.2 and 2.25. A bond to O is broken or made if it passes that by 0.15 Å on both sides.", "film's_making": "The film is modelled by 7 cubic, periodic and stoichiometric cells of 153 atoms, with no surface and no hydrogen of their own. A learned potential cooled each from a melt, at 30 K/ps from 1,900 to 700 K, at no pressure. Most compositions were cooled more slowly, but those like this one then tend to crystallise. 3 more of this film's cells were dropped for beginning to crystallise. r²SCAN relaxed the cells to zero pressure, though a cube keeps a shear stress of about 1 GPa, and aged them: it put a vacancy (neutral, and +2) or a proton at each O, or a hydride beside each metal atom, relaxed, undid that and relaxed again, and kept any form that was over 0.04 eV lower with no O–O or metal–metal bond. A wider search can still find lower ones. A sputtered or ALD film isn't made so, and its structure may differ.", "known_errors": "An ionised vacancy's change fills much of so small a cell, so one cell's figures are rough. In six cells of different compositions, r²SCAN's search went on with more starts at every O, about 65% more hops and a longer anneal at 1,000 K. That found a lower way across in three, by 0.10 to 0.32 eV, and moved the barrier by 0.13 eV (root mean square; 9%) and D at 300 °C by 0.9 of a decade. In 12 cells the lowest site and the two weightiest saddles were converged again in a cell eight times as large, in r²SCAN at the lower cutoff and with no new search. The heights of 19 saddles moved by 0.27 eV (root mean square; 19% of the mean barrier), and by up to 0.8, while 5 didn't converge. None of those cells was of lowered density. A minimum that is nearer to several relaxed films than to the first takes the greatest of their gains, which may be too much. At the search's own sites every method takes r²SCAN's gain, which the lowest has in about a third of the cells. Some of a site's depth in a hybrid may be a gain of the film's that r²SCAN lacks. The remaining tests were of single hops in such films. At the full cutoff and with opposite finite differences, 12 hops' r²SCAN prefactors moved by 0.08 of a decade (root mean square; 20%), but the harmonic approximation itself wasn't tested. At the same structures, 31 r²SCAN barriers differed in VASP by 0.05 eV (root mean square; 6%). Against the RPA at the same structures, 36 barriers of defects with H were on average 12% lower in r²SCAN, and 7 to 8% in HSE06 and DD-PBE0, while HISS's scattered by 12%. For 24 of bare vacancies, the root mean square difference was 5% in HSE06 and DD-PBE0, 10% in r²SCAN and 14% in HISS.", "lab_check": "We found no measured barrier or rate that is known to be this defect's, so these values are unchecked. Models of films' anneals and transistors' drift that were built on like calculations have missed their tests against measurements.", "cell": {"name": "cell 7", "atoms": "In18 Zn54 O81", "side_Å": 12.42, "film's_density_g/cm³": 6.03, "defects_per_cm³": "5e+20"}, "search": "588 relaxations and 533 tried hops gave 463 minima and 244 saddles that were kept. Of those, 6 sites and 7 tops were converged at 540 eV and kept, which in r²SCAN at 300 °C have 88% of the defect's time and 96% of the resistance. The main ones are given.", "lowest_sites": [{"site": "O 120 (InZn2)", "film's_change": {"furthest_move": "O by 1.07 Å", "move_over_0.5_Å": "4 O, 1 Zn and 1 In", "bonds_broken": "2 Zn–O", "bonds_made": "1 In–O and 2 Zn–O"}, "over_the_lowest_eV": {"r²SCAN": 0.0, "HSE06": 0.0, "DD-PBE0": 0.0, "HISS": 0.0, "HSE06, relaxed": 0.01}, "share_of_the_defect's_time_in_r²SCAN": {"100 °C": "39%", "400 °C": "16%"}}, {"site": "O 120 (InZn2)", "film's_change": {"furthest_move": "O by 1.06 Å", "move_over_0.5_Å": "4 O, 1 Zn and 1 In", "bonds_broken": "2 Zn–O", "bonds_made": "1 In–O and 2 Zn–O"}, "over_the_lowest_eV": {"r²SCAN": 0.0, "HSE06": 0.0, "DD-PBE0": 0.0, "HISS": 0.01, "HSE06, relaxed": 0.0}, "share_of_the_defect's_time_in_r²SCAN": {"100 °C": "42%", "400 °C": "17%"}}], "lowest_way_across_in_r²SCAN": {"steps": 11, "sites": "O 120 (InZn2), O 81 (InZn3), O 125 (Zn4), O 97 (InZn3), O 99 (InZn3), O 120 (InZn2)"}, "limiting_steps": [{"step": "O moves into the vacancy", "top": "a saddle", "sites": ["InZn3", "Zn4"], "O_moves_Å": 2.03, "film's_change": {"furthest_move": "O by 2.03 Å", "move_over_0.5_Å": "2 O and 2 Zn", "bonds_broken": "3 Zn–O", "bonds_made": "1 In–O and 1 Zn–O"}, "moving_O's_metals": "Zn at 1.83 Å (4 O), Zn at 1.90 Å (4 O), In at 2.21 Å (5 O)", "atoms_within_3.5_Å_of_the_moving_O_xyz": "O 0.00 0.00 0.00; Zn 1.73 -0.10 0.57; Zn -1.71 -0.83 0.01; In -0.85 2.02 0.33; O -2.20 0.89 -1.00; Zn 1.11 -0.52 -2.37; O 2.53 0.24 -1.32; O -1.99 -0.59 1.98; Zn -0.27 -0.48 2.86; O 2.05 1.67 1.42; O 0.24 2.76 -1.31; Zn -1.05 1.64 -2.47; Zn 2.12 2.24 -1.44; O -1.17 2.25 2.37; O -2.24 -2.64 -0.42", "imaginary_wavenumber_cm⁻¹": 124, "over_the_lowest_site_eV": {"r²SCAN": 1.16, "HSE06": 1.17, "DD-PBE0": 1.16, "HISS": 1.17, "HSE06, relaxed": 1.16}, "prefactor_from_r²SCAN's_lowest_site_THz": {"100 °C": 2.3, "200 °C": 2.4, "300 °C": 2.5, "400 °C": 2.6}, "share_of_the_network's_resistance_in_r²SCAN": {"100 °C": "45%", "400 °C": "26%"}}, {"step": "O moves into the vacancy", "top": "a saddle", "sites": ["InZn3", "Zn4"], "O_moves_Å": 2.0, "film's_change": {"furthest_move": "O by 2.00 Å", "move_over_0.5_Å": "2 O and 1 Zn", "bonds_broken": "3 Zn–O", "bonds_made": "1 In–O and 1 Zn–O"}, "moving_O's_metals": "Zn at 1.83 Å (4 O), Zn at 1.90 Å (4 O), In at 2.22 Å (5 O)", "atoms_within_3.5_Å_of_the_moving_O_xyz": "O 0.00 0.00 0.00; Zn 1.75 -0.09 0.52; Zn -1.71 -0.83 -0.03; In -0.87 2.02 0.28; O -2.19 0.88 -1.05; Zn 1.09 -0.55 -2.41; Zn -0.26 -0.48 2.77; O -2.00 -0.58 1.94; O 2.54 0.23 -1.38; O 2.08 1.66 1.39; O 0.24 2.74 -1.35; Zn -1.04 1.61 -2.52; O -1.16 2.23 2.32; Zn 2.12 2.25 -1.47; O -2.23 -2.63 -0.47", "imaginary_wavenumber_cm⁻¹": 132, "over_the_lowest_site_eV": {"r²SCAN": 1.23, "HSE06": 1.29, "DD-PBE0": 1.29, "HISS": 1.35, "HSE06, relaxed": 1.29}, "prefactor_from_r²SCAN's_lowest_site_THz": {"100 °C": 12.0, "200 °C": 12.0, "300 °C": 12.0, "400 °C": 12.0}, "share_of_the_network's_resistance_in_r²SCAN": {"100 °C": "27%", "400 °C": "36%"}}, {"step": "O moves into the vacancy", "top": "a shallow minimum, from which the path falls with no saddle", "sites": ["InZn3", "InZn2"], "O_moves_Å": 3.11, "film's_change": {"furthest_move": "O by 3.11 Å", "move_over_0.5_Å": "10 O and 1 In", "bonds_broken": "2 In–O and 9 Zn–O", "bonds_made": "5 In–O and 5 Zn–O"}, "moving_O's_metals": "Zn at 2.00 Å (4 O), Zn at 2.09 Å (5 O), Zn at 2.13 Å (4 O), In at 2.20 Å (5 O)", "atoms_within_3.5_Å_of_the_moving_O_xyz": "O 0.00 0.00 0.00; Zn -1.29 1.17 -0.99; Zn 1.69 -0.80 -0.93; Zn -0.14 -2.02 0.66; In 1.08 1.80 0.67; O 2.35 1.22 -0.98; O 0.90 -2.72 -0.81; O 1.08 -1.62 2.27; O -0.88 2.58 1.62; O -0.53 1.20 -2.88; O -3.04 0.94 -0.05; Zn -0.22 -0.75 3.26; O 2.55 1.07 2.00", "over_the_lowest_site_eV": {"r²SCAN": 1.18, "HSE06": 1.28, "DD-PBE0": 1.29, "HISS": 1.49, "HSE06, relaxed": 1.27}, "share_of_the_network's_resistance_in_r²SCAN": {"100 °C": "20%", "400 °C": "26%"}, "sets_the_barrier_in": ["r²SCAN", "HSE06", "DD-PBE0", "HSE06, relaxed"]}, {"step": "O moves into the vacancy", "top": "a saddle", "sites": ["InZn3", "In2Zn2"], "O_moves_Å": 2.85, "film's_change": {"furthest_move": "O by 2.87 Å", "move_over_0.5_Å": "6 O, 1 In and 3 Zn", "bonds_broken": "3 In–O and 6 Zn–O", "bonds_made": "1 In–O and 8 Zn–O"}, "moving_O's_metals": "In at 2.02 Å (5 O), In at 2.20 Å (6 O), In at 2.23 Å (6 O), Zn at 2.47 Å (4 O)", "atoms_within_3.5_Å_of_the_moving_O_xyz": "O 0.00 0.00 0.00; In -1.74 -0.69 -0.75; In 1.35 -0.03 1.73; In 1.17 1.71 -0.81; Zn -1.04 1.96 1.07; O 2.55 0.10 -0.04; O 0.88 2.13 1.35; Zn 1.96 -1.48 -1.12; O -1.93 1.78 -0.63; O 0.52 -1.89 2.21; O -1.22 -2.76 -0.24; Zn -1.32 -2.33 1.63; O 0.19 1.74 -2.77; O -1.47 -1.01 -2.78", "imaginary_wavenumber_cm⁻¹": 123, "over_the_lowest_site_eV": {"r²SCAN": 1.44, "HSE06": 1.43, "DD-PBE0": 1.44, "HISS": 1.48, "HSE06, relaxed": 1.44}, "prefactor_from_r²SCAN's_lowest_site_THz": {"100 °C": 8.8, "200 °C": 9.2, "300 °C": 9.4, "400 °C": 9.6}, "share_of_the_network's_resistance_in_r²SCAN": {"100 °C": "0%", "400 °C": "0%"}, "sets_the_barrier_in": ["HISS"]}], "long-range_barrier_eV": {"r²SCAN": 1.18, "HSE06": 1.28, "DD-PBE0": 1.29, "HISS": 1.48, "HSE06, relaxed": 1.27}, "its_range_across_methods": {"eV": 0.3, "percent_of_their_mean": 23}, "that_barrier_plus_the_lowest_site's_formation_energy_eV": {"r²SCAN": 2.17, "HSE06": 2.4, "DD-PBE0": 3.04, "HISS": 3.47, "HSE06, relaxed": 2.45}, "plainly_relaxed_vacancies_over_the_lowest_site_in_r²SCAN_eV": {"least": 0.0, "median": 1.94}, "level_(+2/0)_between_the_lowest_forms,_from_the_conduction_edge_eV": {"r²SCAN": 0.57, "HSE06": 0.36, "DD-PBE0": 0.05, "HISS": 0.03, "HSE06, relaxed": 0.32}, "diffusivity": {"100 °C": {"log10_of_D_in_cm²/s": {"r²SCAN": -17.7, "HSE06": -18.5, "DD-PBE0": -18.5, "HISS": -20.9, "HSE06, relaxed": -18.3}, "range_in_decades": 3.2, "log10_of_D_at_the_edge": "the same"}, "200 °C": {"log10_of_D_in_cm²/s": {"r²SCAN": -14.4, "HSE06": -14.9, "DD-PBE0": -15.0, "HISS": -16.7, "HSE06, relaxed": -14.8}, "range_in_decades": 2.3, "log10_of_D_at_the_edge": "the same"}, "300 °C": {"log10_of_D_in_cm²/s": {"r²SCAN": -12.3, "HSE06, relaxed": -12.6}, "range_in_decades": 1.7, "log10_of_D_at_the_edge": "the same"}, "400 °C": {"log10_of_D_in_cm²/s": {"r²SCAN": -10.8, "HSE06": -11.1, "DD-PBE0": -11.2, "HISS": -12.1, "HSE06, relaxed": -11.1}, "range_in_decades": 1.3, "log10_of_D_at_the_edge": {"r²SCAN": -10.8, "HSE06": -11.1, "DD-PBE0": -11.2, "HISS": -12.2, "HSE06, relaxed": -11.1}}}, "Arrhenius_fit_of_D": {"activation_energy_eV": {"r²SCAN": 1.14, "HSE06": 1.22, "DD-PBE0": 1.23, "HISS": 1.46, "HSE06, relaxed": 1.2}, "log10_of_D0_in_cm²/s": {"r²SCAN": -2.3, "HSE06": -2.0, "DD-PBE0": -1.9, "HISS": -1.1, "HSE06, relaxed": -2.1}}, "notes": ["The defect was undone at 67 minima of charge +2, and gains of up to 1.24 eV were added back at 69 of all 463. Without that, r²SCAN's barrier in the search would be 1.44 eV and not 1.18.", "In r²SCAN the level rests on a shallow neutral vacancy, whose electrons the band would probably take in a larger cell."], "run_times": ["rough r²SCAN relaxations of a search, in our DFT code (153 atoms): 23 s on 8 vCPUs (AMD EPYC).", "rough r²SCAN searches for saddles, from guesses or nudged elastic bands, with their descents, in our DFT code, 178 runs (152 atoms): 25 to 146 s each on one H200.", "rough r²SCAN relaxations of a search, in our DFT code, 260 runs (153 atoms): 8 to 40 s each on one H200.", "rough r²SCAN nudged elastic bands with twice the images, and their saddles and descents, in our DFT code, 2 runs (152 atoms): 75 to 114 s each on one H200.", "r²SCAN relaxation and single point, in our DFT code, 8 runs (152 atoms): 11 to 16 s each on one H200.", "single points in HSE06, DD-PBE0, HISS, with the search for lower states, in our DFT code, 12 runs (152 atoms): 33 to 49 s each on one H200.", "HSE06 relaxation and single point, in our DFT code, 8 runs (152 atoms): 16 to 32 s each on one H200.", "the whole cell's rough r²SCAN force constants, by finite differences, in our DFT code, 10 runs (152 atoms): 94 to 129 s each on one H200.", "r²SCAN saddle search and single point, in our DFT code, 4 runs (152 atoms): 12 to 15 s each on one H200.", "HSE06 saddle search and single point, in our DFT code, 4 runs (152 atoms): 21 to 29 s each on one H200.", "the molecule O₂ in each method, in our DFT code (2 atoms): 72 s on one H200."]}